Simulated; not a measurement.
{"material": "Fm-3m K₂S(111) on Pnma PbCl₂(001)", "family": "junctions of semiconductors and insulators", "design": {"substrate": "PbCl2", "film": "K2S", "fit": 1}, "method": "One abrupt interface between two stoichiometric slabs in vacuum, at 0 K, with the film strained to the substrate. Indices are on the axes of each space group's standard setting. Each crystal was relaxed beforehand in r²SCAN+rVV10 in VASP. The learned potential PET-MAD ranked its faces and endings, and with D3 chose the arrangement, and but for magnetic metals and some other magnets set the film's thinning and inner displacements and each slab's far face, which DFT holds as they are. r²SCAN+rVV10 in our DFT code (PAW, 480 eV, dipole correction) relaxed up to 6 Å on each side of the interface, and the same atoms of each slab alone, for up to three pairs of endings. The values are those of the pair with the highest work of separation less the cost of its two cuts, which is the potential's less what the bare slabs gain in DFT. Band edges are those of the unstrained bulk crystals in HSE06, plus any spin–orbit shift, lined up by the atoms' potentials in each slab's middle, and followed to the interface along any field there. The spin–orbit shifts of PbCl₂ are HSE06's own, on that build. They're how far the whole zone's edges move, against the mean potential, when the coupling is turned on.", "check_against_measurements": {"summary": "The valence offsets were compared with published measurements on 103 pairs, whatever face was measured, and the conduction offsets on 40, many of them derived from measured gaps. They were 0.91 and 0.93 eV off (root mean square). Half of the valence offsets were within 0.38 eV, but 19 missed by over 1 eV, and the worst by 3.9 eV. Sorted afterwards, those with a face that is said to be made neutral by a partly filled plane, or with a warning of a field, did no better than predicting no change, and those with a gap of over 6 eV were about 1.2 eV off. The work and the dipole are unchecked. About a fifth of the library was added after this comparison: most of its magnets, ordered alloys and semimetals, every crystal of over 24 atoms, and those with Pr, Nd or a noble gas.", "properties": {"valence offset": {"bar": "missed, with a mean error in a change of 0.92 eV, against a bar of 0.35 and 1.76 for predicting no change", "least_change_taken_as_resolved": "0.95 eV"}, "conduction offset": {"bar": "missed, with a mean error in a change of 0.70 eV, against a bar of 0.35 and 1.42 for predicting no change", "least_change_taken_as_resolved": "0.95 eV"}}}, "known_limit": "Our DFT code often warns that a k-mesh, which is shifted off Γ, lacks the crystal's symmetry. For 107 bulk crystals with that warning, the HSE06 gaps were within 0.1 eV of VASP's. Its effect on the slabs is untested.", "warnings": ["Nothing tests how far the two crystals would react in time, or whether this interface could be grown. Other faces, endings or oxygen contents can give very different values."], "caution": "Some of these results are doubtful; see the notes after them.", "substrate": {"formula": "PbCl2", "space_group": "Pnma", "lattice_lengths_A": [7.567, 4.524, 9.055], "face": "(001)", "cells_in_the_ending": 1, "outer_planes_before_relaxing": "Cl, PbCl at 0.7 Å, PbCl at 2.2 Å, Cl at 2.9 Å", "on_the_relaxed_bare_face": "each element's outermost atom lies at a depth of 0.0 Å for Cl and 0.8 Å for Pb", "hse06_gap_eV": 4.14, "r2scan_rvv10_gap_without_spin_orbit_coupling_eV": 4.26, "spin_orbit_coupling_included": true, "bare_ionisation_energy_eV": 7.29, "bare_electron_affinity_eV": 3.15}, "film": {"formula": "K2S", "space_group": "Fm-3m", "lattice_lengths_A": [7.365, 7.365, 7.365], "face": "(111)", "cells_in_the_ending": 1, "outer_planes_before_relaxing": "K, S at 1.1 Å, K at 2.1 Å", "on_the_relaxed_bare_face": "each element's outermost atom lies at a depth of 0.0 Å for K and 1.1 Å for S", "note": "The lattice lengths are the unstrained crystal's, and the bare levels the strained film's.", "hse06_gap_eV": 3.36, "r2scan_rvv10_gap_without_spin_orbit_coupling_eV": 2.68, "spin_orbit_coupling_included": false, "bare_ionisation_energy_eV": 3.64, "bare_electron_affinity_eV": 0.28}, "fit": "3 cells of K₂S(111) on 2 of PbCl₂(001), with [11-2] along [1-10], in 68.5 Å² and 93 atoms; the film is strained by +0.3% and −3.1% in the plane and +1.4% along its normal", "values": {"valence_offset_eV": 1.9, "conduction_offset_eV": 1.11, "work_of_separation_J_per_m2": 0.42, "shortest_distance_across_A": 2.63, "interface_dipole_eV": -1.76, "alignment": "staggered (type II), with the lower conduction edge in PbCl₂ and the higher valence edge in K₂S"}, "standard_errors": {}, "definitions": {"valence_offset_eV": "The film's valence edge less the substrate's.", "conduction_offset_eV": "The film's conduction edge less the substrate's.", "work_of_separation_J_per_m2": "The energy to part the interface into two relaxed slabs, with the film still strained.", "shortest_distance_across_A": "The shortest distance between an atom of the substrate and one of the film.", "interface_dipole_eV": "How far joining raises the film's levels against the substrate's, from where a common vacuum level puts them."}, "search": ["the learned potential PET-MAD, with D3's dispersion, relaxed 32 placings, and has a work of separation of 0.46 J/m² for this one", "PbCl₂ ends, before relaxing and in one cell of its face, in Cl, PbCl at 0.7 Å, PbCl at 2.2 Å, Cl at 2.9 Å", "K₂S ends, before relaxing and in one cell of its face, in K, S at 1.1 Å, K at 2.1 Å"], "other_endings": [], "bonding": "shortest distance across 2.63 Å (S–Pb, the film's atom first); contacts within 1.17 times their covalent radii and 0.7 Å of both atoms' shortest: S–Pb 1.5 per nm² at 2.63 Å, K–Cl 8.8 per nm² at 2.93–3.32 Å", "structure": {"cell_A": [[4.524, 7.567, 0.0], [-4.524, 7.567, 0.0], [0.0, 0.0, 51.84]], "symbols": "Cl Pb Cl Cl Pb Cl Cl Pb Cl Cl Pb Cl Cl Pb Cl Cl Pb Cl Cl Pb Cl Cl Pb Cl Cl Pb Cl Cl Pb Cl Cl Pb Cl Cl Pb Cl Cl Pb Cl Cl Pb Cl Cl Pb Cl Cl Pb Cl K S K K S K K S K K S K K S K K S K K S K K S K K S K K S K K S K K S K K S K K S K K S K", "substrate_atoms": 48, "positions_from_the_learned_potential_A": [[-1.13, 7.47, 6.71], [1.13, 5.75, 7.47], [1.13, 2.6, 7.36], [-1.13, 12.29, 8.9], [-1.13, 9.33, 8.9], [1.13, 7.31, 9.69], [1.13, 3.64, 11.3], [-1.13, 13.15, 11.88], [-1.13, 8.64, 12.08], [1.13, 6.49, 13.44], [1.13, 1.98, 13.63], [-1.13, 11.51, 14.23], [-1.13, 7.73, 15.82], [1.13, 5.77, 16.41], [1.13, 2.71, 16.6], [-1.13, 12.43, 17.96], [-1.13, 9.37, 18.16], [1.11, 7.41, 18.76], [1.17, 3.65, 20.27], [3.28, 5.77, 21.11], [-1.02, 8.48, 21.33], [1.72, 6.93, 23.34], [-3.37, 9.48, 22.32], [-1.35, 11.31, 23.28], [3.39, 7.47, 6.71], [-3.4, 5.75, 7.47], [1.13, 10.17, 7.36], [-1.13, 4.73, 8.9], [3.39, 9.33, 8.9], [-3.39, 7.31, 9.69], [1.13, 11.21, 11.3], [-1.13, 5.58, 11.88], [3.39, 8.64, 12.08], [-3.39, 6.49, 13.44], [1.13, 9.55, 13.63], [-1.13, 3.95, 14.23], [3.39, 7.73, 15.82], [-3.39, 5.77, 16.41], [1.13, 10.27, 16.6], [-1.13, 4.86, 17.96], [3.39, 9.37, 18.16], [-3.33, 7.37, 18.87], [0.97, 11.39, 20.42], [-1.51, 5.6, 20.78], [3.31, 8.75, 21.06], [-3.51, 6.44, 22.76], [1.21, 9.87, 23.51], [-0.93, 4.09, 23.27], [-0.42, 12.61, 45.13], [-1.94, 5.05, 44.03], [1.06, 5.05, 42.92], [-1.92, 5.04, 40.81], [1.08, 5.04, 39.74], [-0.45, 12.61, 38.64], [1.1, 5.04, 36.52], [-0.43, 12.61, 35.42], [-1.95, 5.04, 34.33], [-0.41, 12.61, 32.21], [-1.94, 5.04, 31.11], [1.06, 5.02, 30.07], [-1.98, 5.04, 27.85], [-3.41, 7.6, 26.92], [-0.77, 13.24, 25.39], [-0.42, 7.57, 45.13], [2.59, 7.57, 44.03], [-3.46, 7.57, 42.92], [2.6, 7.56, 40.81], [-3.44, 7.56, 39.74], [-0.45, 7.56, 38.64], [-3.42, 7.56, 36.52], [-0.43, 7.56, 35.42], [2.57, 7.56, 34.33], [-0.41, 7.56, 32.21], [2.59, 7.56, 31.11], [-3.46, 7.6, 29.99], [2.53, 7.59, 27.84], [1.17, 10.01, 26.15], [-0.75, 6.8, 25.13], [-0.42, 2.52, 45.13], [-1.94, 10.09, 44.03], [1.06, 10.09, 42.92], [-1.92, 10.08, 40.81], [1.08, 10.09, 39.74], [-0.45, 2.52, 38.64], [1.1, 10.08, 36.52], [-0.43, 2.52, 35.42], [-1.95, 10.08, 34.33], [-0.41, 2.52, 32.21], [-1.94, 10.09, 31.11], [1.05, 10.08, 30.1], [-1.74, 10.08, 27.68], [1.05, 5.05, 27.08], [-0.12, 2.59, 25.76]], "relaxed_positions_A": [[-1.13, 7.47, 6.71], [1.13, 5.75, 7.47], [1.13, 2.6, 7.36], [-1.13, 12.29, 8.9], [-1.13, 9.33, 8.9], [1.13, 7.31, 9.69], [1.13, 3.64, 11.3], [-1.13, 13.15, 11.88], [-1.13, 8.64, 12.08], [1.13, 6.49, 13.44], [1.13, 1.98, 13.63], [-1.13, 11.51, 14.23], [-1.13, 7.73, 15.82], [1.13, 5.77, 16.41], [1.13, 2.71, 16.6], [-1.13, 12.43, 17.96], [-1.13, 9.37, 18.16], [1.12, 7.41, 18.72], [1.15, 3.62, 20.23], [3.24, 5.75, 21.14], [-1.03, 8.46, 21.28], [1.75, 6.91, 23.34], [-3.38, 9.44, 22.29], [-1.38, 11.27, 23.25], [3.39, 7.47, 6.71], [-3.4, 5.75, 7.47], [1.13, 10.17, 7.36], [-1.13, 4.73, 8.9], [3.39, 9.33, 8.9], [-3.39, 7.31, 9.69], [1.13, 11.21, 11.3], [-1.13, 5.58, 11.88], [3.39, 8.64, 12.08], [-3.39, 6.49, 13.44], [1.13, 9.55, 13.63], [-1.13, 3.95, 14.23], [3.39, 7.73, 15.82], [-3.39, 5.77, 16.41], [1.13, 10.27, 16.6], [-1.13, 4.86, 17.96], [3.39, 9.37, 18.16], [-3.34, 7.38, 18.82], [0.97, 11.36, 20.38], [-1.5, 5.54, 20.79], [3.31, 8.71, 21.01], [-3.52, 6.39, 22.74], [1.21, 9.88, 23.5], [-0.91, 4.06, 23.24], [-0.41, 12.63, 45.11], [-1.93, 5.06, 44.01], [1.07, 5.06, 42.89], [-1.91, 5.05, 40.79], [1.09, 5.06, 39.71], [-0.44, 12.62, 38.62], [1.11, 5.05, 36.5], [-0.42, 12.62, 35.4], [-1.94, 5.05, 34.31], [-0.4, 12.62, 32.19], [-1.93, 5.06, 31.09], [1.07, 5.03, 30.07], [-1.96, 5.05, 27.86], [-3.4, 7.6, 26.87], [-0.74, 13.17, 25.4], [-0.41, 7.58, 45.11], [2.6, 7.59, 44.01], [-3.45, 7.59, 42.89], [2.62, 7.58, 40.79], [-3.43, 7.58, 39.71], [-0.44, 7.58, 38.62], [-3.41, 7.58, 36.5], [-0.42, 7.58, 35.4], [2.58, 7.58, 34.31], [-0.4, 7.58, 32.19], [2.6, 7.58, 31.09], [-3.46, 7.61, 29.98], [2.53, 7.62, 27.82], [1.16, 10.06, 26.12], [-0.76, 6.8, 25.1], [-0.41, 2.54, 45.11], [-1.93, 10.11, 44.01], [1.07, 10.11, 42.89], [-1.91, 10.1, 40.79], [1.09, 10.1, 39.71], [-0.44, 2.53, 38.62], [1.11, 10.1, 36.5], [-0.42, 2.53, 35.4], [-1.94, 10.1, 34.31], [-0.4, 2.53, 32.19], [-1.93, 10.1, 31.09], [1.06, 10.1, 30.08], [-1.73, 10.09, 27.7], [1.06, 5.06, 27.05], [-0.11, 2.59, 25.75]], "largest_force_eV_per_A": 0.038}, "notes_on_the_results": {"warnings": ["The comparison with measurements had no search of the whole zone, and took every spin–orbit shift from r²SCAN, so it doesn't test how the edges of PbCl₂ are found here."]}, "run_times": ["structure search with the learned potential PET-MAD and D3 (93 atoms): 183 s on 16 vCPUs (AMD EPYC).", "r²SCAN+rVV10 potentials and edges of a bulk crystal in our DFT code, 2 runs (3 to 12 atoms): 6 to 11 s each on 16 vCPUs (AMD EPYC).", "HSE06 band edges of a bulk crystal in our DFT code, 2 runs (3 to 12 atoms): 8 to 9 s each on 16 vCPUs (AMD EPYC).", "r²SCAN+rVV10 relaxation of a slab in our DFT code, 3 runs (45 to 93 atoms): 20 to 250 s each on 16 vCPUs (AMD EPYC, Intel Xeon).", "r²SCAN+rVV10 single point of a slab in our DFT code, 3 runs (45 to 93 atoms): 23 to 211 s each on 16 vCPUs (AMD EPYC, Intel Xeon).", "HSE06 band edges of PbCl₂, at listed points and over the zone, in our DFT code (12 atoms): 16 s on 16 vCPUs (AMD EPYC).", "HSE06 band edges of PbCl₂ over the zone, without and with spin–orbit coupling, each started from r²SCAN, in our DFT code (12 atoms): 79 s on 16 vCPUs (Intel Xeon).", "HSE06 band edges of K₂S, at listed points and over the zone, in our DFT code (3 atoms): 11 s on 16 vCPUs (AMD EPYC)."]}